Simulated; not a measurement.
{"formula": "Ag2AsO4", "space_group": "Fddd", "property": "Bader charges", "method": {"name": "r²SCAN, with Bader's analysis of the density", "program": "our DFT code", "known_error": "In our tests on over 100 crystals, our DFT code's and VASP's mean charges of an element differed by 0.01 e in the median, and by about 0.3 e at most, in perchlorates, where our DFT code's match a calculation with all the electrons."}, "notes": ["A Bader charge is not an oxidation state: in a salt it's usually smaller, and in an alloy it also counts how the atoms share the space.", "Our own script averages the atoms' charges, and gives any maximum of the density on a bond between two like atoms of a non-metal or metalloid to those atoms.", "Electrons between the atoms, as in an electride, count as an atom's unless the density has a maximum there.", "The remaining notes are on the crystal's structure and ground state.", "Without a U, r²SCAN can turn an insulating oxide or halide with moments into a metal.", "r²SCAN can give a metal moments that are too large, or that the real one lacks, and can choose the wrong order."], "structure": {"origin_choice": 2, "cell": {"a": 6.004, "b": 10.285, "c": 12.273}, "sites": [["Ag", "16f", 0.125, 0.4521, 0.125], ["As", "8a", 0.125, 0.125, 0.125], ["O", "32h", 0.0344, 0.2741, 0.4524]], "relaxed_in": "r²SCAN", "starting_structure": "a guess, made by putting other elements into another crystal's structure, and relaxing or resizing it with learned potentials"}, "values": {"mean_charges_e": {"Ag": 0.9, "As": 2.76, "O": -1.14}, "mean_basin_volumes_Å3": {"Ag": 17.0, "As": 7.9, "O": 13.2}}, "ground_state": {"method": "r²SCAN", "program": "our DFT code", "energy_above_hull_meV_per_atom": 0, "magnetic_order": "ferromagnetic"}, "run_times": {"this_property": ["Our DFT code, r²SCAN single point with Bader charges (14 atoms, 576 k-points, spin-polarised): 40 s on 16 vCPUs (AMD EPYC)."]}}